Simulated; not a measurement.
{"material": "amorphous Si₆₂Mg₃₈ oxide", "family": "silicate, aluminate and oxynitride glasses", "design": {"Al": 0, "Mg": 38, "Sr": 0, "La": 0, "Y": 0, "Sc": 0, "Ta": 0, "Ti": 0, "nitrogen": 0}, "nominal_atomic_percent": {"Si": 23.66, "Mg": 14.5, "O": 61.83}, "method": "One small cell of this glass, which a learned potential quenched from the melt. r²SCAN in the DFT code relaxed the atoms without spin, in a cell whose volume the potential had set, and HSE06 was run on the result. A gap lies between a cell's highest filled and lowest empty levels at Γ, so tail and defect states count. The formation energy is from the elements' crystals and O₂ and N₂ molecules, with no correction. The quench is many orders of magnitude faster than any real melt's, and the glass has no hydrogen or pores, so a deposited film may be denser or lighter. This composition may crystallise or unmix when it is really melted.", "check_against_measurements": "None of these values has been checked against measurements.", "atoms_in_the_cell": {"Mg": 11, "O": 49, "Si": 19}, "shows_crystalline_order": false, "formation_energy_ev_per_atom": -2.899, "r2scan_gap_ev": 4.328, "hse06_gap_ev": 5.429, "relaxation": {"converged": true, "steps": 6, "energy_change_ev": -0.087, "largest_force_left_ev_per_angstrom": 0.028}, "structure_from_the_learned_potential": {"cubic_cell_side_angstrom": 10.209, "positions_angstrom": {"Mg": [[2.543, 1.637, 3.9], [2.517, 0.149, 6.313], [1.803, 4.306, 5.489], [10.149, 2.711, 9.94], [1.874, 6.746, 7.237], [4.582, 7.224, 6.007], [0.347, 8.876, 5.162], [7.177, 8.481, 6.127], [9.16, 9.885, 0.49], [1.025, 8.825, 8.863], [9.838, 3.956, 7.321]], "O": [[0.595, 5.911, 5.778], [8.377, 5.133, 6.259], [4.965, 9.652, 8.424], [9.215, 1.559, 1.008], [5.612, 0.239, 2.902], [1.683, 4.11, 7.489], [9.996, 6.283, 1.289], [3.993, 3.865, 8.509], [7.345, 0.162, 7.902], [0.878, 6.864, 8.939], [2.055, 2.605, 9.797], [1.012, 0.685, 4.838], [0.602, 8.828, 0.69], [9.178, 2.299, 8.21], [8.908, 3.928, 2.022], [8.914, 7.768, 5.639], [5.548, 8.725, 5.028], [6.887, 2.249, 2.035], [6.371, 6.735, 6.55], [1.891, 2.006, 2.154], [2.734, 1.628, 7.463], [3.623, 5.735, 5.171], [6.322, 0.377, 0.277], [6.554, 4.52, 8.074], [0.332, 8.18, 3.336], [8.891, 5.866, 3.752], [2.166, 7.006, 1.783], [9.748, 10.044, 8.726], [0.138, 3.101, 5.493], [5.839, 4.32, 5.543], [4.313, 1.761, 1.104], [6.013, 7.485, 9.566], [3.662, 8.411, 0.129], [3.249, 4.148, 1.283], [4.027, 8.459, 2.84], [5.669, 4.152, 0.326], [7.867, 8.601, 0.999], [3.829, 7.352, 7.861], [3.337, 3.281, 4.674], [5.815, 2.106, 8.686], [9.863, 4.55, 9.368], [8.954, 1.761, 3.678], [1.551, 8.725, 6.828], [5.124, 4.492, 3.089], [9.053, 0.702, 6.11], [7.394, 6.071, 1.433], [3.599, 0.173, 4.645], [4.65, 6.36, 1.372], [8.474, 6.789, 9.369]], "Si": [[8.89, 0.793, 7.757], [4.713, 9.51, 3.88], [9.275, 6.218, 5.31], [9.897, 1.644, 5.006], [2.873, 2.584, 1.069], [4.48, 4.449, 4.603], [4.732, 4.766, 1.529], [5.764, 1.169, 1.598], [5.518, 3.673, 8.984], [7.362, 7.295, 0.275], [2.628, 3.009, 8.229], [8.5, 2.343, 2.225], [8.717, 5.523, 2.195], [0.734, 7.76, 1.876], [9.907, 6.098, 9.692], [3.644, 7.588, 1.555], [6.738, 5.182, 6.612], [4.623, 8.146, 9.029], [6.073, 0.543, 8.886]]}}, "structure_relaxed_by_dft": {"cubic_cell_side_angstrom": 10.209, "positions_angstrom": {"Mg": [[2.516, 1.595, 3.861], [2.501, 0.168, 6.337], [1.81, 4.278, 5.473], [10.126, 2.724, 9.959], [1.914, 6.663, 7.258], [4.584, 7.2, 5.987], [0.398, 8.835, 5.128], [7.183, 8.41, 6.014], [9.196, 9.894, 0.51], [0.974, 8.789, 8.823], [9.849, 3.957, 7.32]], "O": [[0.607, 5.893, 5.74], [8.384, 5.115, 6.254], [4.975, 9.653, 8.428], [9.201, 1.572, 1.029], [5.582, 0.271, 2.929], [1.697, 4.188, 7.494], [10.0, 6.29, 1.282], [3.994, 3.901, 8.501], [7.358, 0.197, 7.977], [0.913, 6.832, 8.937], [2.04, 2.641, 9.791], [0.983, 0.654, 4.825], [0.6, 8.799, 0.658], [9.18, 2.328, 8.218], [8.911, 3.931, 2.037], [8.944, 7.749, 5.63], [5.534, 8.701, 5.004], [6.875, 2.258, 2.077], [6.372, 6.701, 6.511], [1.837, 2.042, 2.139], [2.691, 1.691, 7.442], [3.629, 5.693, 5.194], [6.278, 0.407, 0.306], [6.57, 4.517, 8.076], [0.349, 8.17, 3.308], [8.878, 5.862, 3.751], [2.175, 6.995, 1.767], [9.77, 10.085, 8.741], [0.159, 3.069, 5.53], [5.83, 4.271, 5.556], [4.287, 1.818, 1.168], [6.044, 7.473, 9.558], [3.696, 8.393, 0.123], [3.229, 4.182, 1.292], [4.004, 8.473, 2.835], [5.656, 4.16, 0.328], [7.874, 8.637, 0.995], [3.867, 7.345, 7.847], [3.327, 3.246, 4.645], [5.776, 2.114, 8.693], [9.848, 4.553, 9.378], [8.95, 1.771, 3.696], [1.57, 8.69, 6.812], [5.117, 4.473, 3.089], [9.047, 0.702, 6.139], [7.431, 6.096, 1.41], [3.567, 0.147, 4.655], [4.671, 6.367, 1.403], [8.529, 6.852, 9.364]], "Si": [[8.89, 0.818, 7.78], [4.693, 9.514, 3.88], [9.289, 6.199, 5.302], [9.895, 1.625, 5.026], [2.835, 2.623, 1.074], [4.472, 4.406, 4.606], [4.72, 4.77, 1.538], [5.734, 1.198, 1.622], [5.514, 3.686, 8.982], [7.402, 7.335, 0.263], [2.62, 3.06, 8.226], [8.489, 2.352, 2.248], [8.724, 5.529, 2.189], [0.744, 7.742, 1.856], [9.924, 6.099, 9.694], [3.645, 7.587, 1.547], [6.742, 5.148, 6.593], [4.652, 8.135, 9.023], [6.064, 0.555, 8.917]]}}, "run_times": ["a learned potential's quench at 7 K/ps in LAMMPS, 4 melts to a run, 4 runs (398 to 401 atoms): 5,497 to 5,603 s each on 4 vCPUs (AMD EPYC).", "a learned potential's quench of 6 small cells in LAMMPS (81 atoms): 193 s on 4 vCPUs (AMD EPYC).", "r²SCAN relaxation, 6 runs (79 to 81 atoms): 34 to 77 s each on 16 vCPUs (Intel Xeon).", "r²SCAN single point, 6 runs (79 to 81 atoms): 8 to 13 s each on 16 vCPUs (Intel Xeon).", "HSE06 single point, 6 runs (79 to 81 atoms): 16 to 36 s each on 16 vCPUs (Intel Xeon)."]}